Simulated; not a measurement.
{"film": "amorphous In–Ga oxide (In:Ga = 1:5)", "defect": "an added N₂ molecule", "series": "N₂ molecules in amorphous In–Ga oxide (In:Ga = 1:5), from site to site", "method": "Plane-wave PAW DFT in our DFT code, at the one k-point (¼, ¼, ¼) and at the film's own fixed lattice. r²SCAN found the structures, with the middle of a smooth cutoff at 330 eV in the searches and then at 540 eV. HSE06, DD-PBE0 and HISS are single points at those structures, at 510 eV. DD-PBE0 has 1/ε∞ = 0.298 of exact exchange, by the film's calculated ε∞, and HISS is a double range-separated hybrid. An even number of electrons was relaxed without spin, and then tested for a lower magnetic state in r²SCAN, but not in the hybrids. \"HSE06, relaxed\" is no single point, but has each structure converged again in HSE06. At each charge DFT relaxed starting structures about the site. Where a first round of those gave a form of the wanted sort, with an even number of electrons, a learned potential proposed more. The lowest form of that sort was taken, which needn't be the lowest in the cell. Where hops were searched, it then settled, step by step, into any lower minimum that it reaches with its charge kept, either over less than 0.2 eV or, if that minimum is no hop away, by a way no higher than its lowest hop. The film wasn't annealed about it. Only whole, neutral N₂ was searched. The first starts lay within about 3.5 Å of the chosen O, and were followed wherever they relaxed to. No dispersion correction was added, which would lower a molecule's energy in the film. Its turning and rattling are treated as harmonic vibrations, which is crude in a wide void. A hop moves the defect by over 1.5 Å, or changes which anions are bonded to each other. It keeps its charge all the way, and in r²SCAN has a barrier back of at least 0.15 eV. Ways on which the charge leaves for a band weren't aimed at, and don't count. A hop may only cross the void that it's in, and leaving that can take several times as much, so the lowest doesn't show how mobile it is. It starts beside its cell's widest void, so the barriers to leaving that are probably higher than those between narrower places. A hop's barrier is r²SCAN's highest saddle over the start, with no zero-point energy or correction for images. Where it has several, those within 0.1 eV of that one were tested too, and some lower ones, as where its prefactor is large. Its rate adds the waiting time over any of them that lengthens the wait by a quarter or more in some method. An untested one may still be the slowest. A rate is along that one way, and counts no time in any minimum but the start. A hop's end may fall further. A single hop may be undone, so these aren't the activation energies of diffusion. Climbing-image nudged elastic bands (NEBs) ran towards the likeliest neighbouring minima. A saddle was sought at each hump, and any that converged was relaxed down both sides, until saddles, or NEBs with no hump, joined the two ends, or a few rounds had run. The lowest hops found are given, with each sort of end in turn. Rates are from harmonic transition-state theory with quantum modes and no thermal expansion, times Skodje and Truhlar's tunnelling factor for a parabolic barrier. A prefactor is one saddle's rate divided by exp(−barrier/kT), so it includes the zero-point energy, which the barrier leaves out. Every method's rate has r²SCAN's prefactor, in which any other mode within 15 cm⁻¹ of zero counts as 15. The modes are the whole cell's, at the lower cutoff. Structures and charges are r²SCAN's. A way that was still unjoined after a few rounds of NEBs was dropped, unless those put it under every joined hop, in which case more were run. In, Ga and Zn count as bonded to O, F or N within 2.65, 2.35 and 2.5 Å, and to Cl within 0.35 more. Two anions are bonded within 2.1 Å, or 2.3 with Cl. A metal's count of O leaves out an added O₂. Its bond to O is broken or made if it passes that length by 0.15 Å on both sides.", "film's_making": "The film is modelled by 8 cubic, periodic and stoichiometric cells of 180 atoms, with no surface and no hydrogen of their own. A learned potential cooled each from a melt, at 10 K/ps from 1,900 to 700 K, at no pressure. r²SCAN relaxed the cells to zero pressure, though a cube keeps a shear stress of about 1 GPa, and aged them: it put a vacancy (neutral, and +2) or a proton at each O, or a hydride beside each metal atom, relaxed, undid that and relaxed again, and kept any form that was over 0.04 eV lower with no O–O or metal–metal bond. A wider search can still find lower ones. A sputtered or ALD film isn't made so, and its structure may differ.", "known_errors": "At 14 sites of seven such defects in two compositions, r²SCAN's search was repeated with about twice the starts and paths. Two, of F and Cl in an O's place, found lower starts and hadn't ended. Of the others' 14 lowest barriers, eight stayed within 0.05 eV, and six fell, by 3 to 23%, so a lower hop is often missed. Converged again in cells four times as large, in r²SCAN at the lower cutoff, 13 barriers moved by 0.06 eV (root mean square; 4% of their mean), and one of them by about 20%. Another, which moves 26 atoms, didn't converge there. At the same structures, 94 r²SCAN barriers, none of them O₂'s, differed in VASP by 0.05 eV (root mean square; 4% of their mean), and the oxide ion's by 9%. Against the RPA at the same structures, 131 barriers of F, Cl, N₂ and the oxide ion differed by 8% in r²SCAN, 4% in HSE06, 5% in DD-PBE0 and 14% in HISS (root mean squares, over their mean of 1.3 eV). These defects' prefactors weren't tested, and nor was the harmonic approximation.", "lab_check": "We know of no measured barrier or rate that is surely this defect's, so these values are unchecked.", "cell": {"atoms": "In12 Ga60 O108", "side_Å": 12.97, "film's_density_g/cm³": 5.5}, "site": "cell 1, site 157, an O that was chosen beside its cell's widest void", "charges": [{"charge": "0", "start": {"it_is": "an N₂ molecule", "bonds": ["N–N at 1.096 Å"], "its_anions": [{"atom": "N", "its_metals_(and_how_many_O_each_has)": "none", "Bader_charge_e": -0.03}, {"atom": "N", "its_metals_(and_how_many_O_each_has)": "none", "Bader_charge_e": -0.06}]}, "search": "12 relaxations at neighbouring places, 10 NEBs and 5 saddles, some of which may be the same", "hops": [{"hop": "N₂ moves to another place", "its_move_Å": 4.07, "saddles_on_the_way": 1, "film's_change": {"furthest_move": "N by 4.15 Å", "move_over_0.5_Å": "2 N and 1 O"}, "saddle": {"its_unstable_mode_moves_most": "N", "bonds": ["N–N at 1.098 Å"], "its_anions": [{"atom": "N", "its_metals_(and_how_many_O_each_has)": "none", "Bader_charge_e": -0.03}, {"atom": "N", "its_metals_(and_how_many_O_each_has)": "none", "Bader_charge_e": -0.09}], "atoms_within_3.5_Å_of_the_moving_N_xyz": "N 0.00 0.00 0.00; N 0.74 -0.25 -0.77; O -2.08 0.33 -1.28; O 1.09 -1.54 1.65; Ga -1.08 1.97 -1.15; O -1.31 -2.19 -0.43; O 1.99 1.55 0.63; Ga 0.40 -2.63 0.27; O 0.60 1.82 -1.98; Ga 1.98 0.05 1.99; Ga -2.83 -1.04 -0.05; Ga 2.45 1.81 -1.13; O 1.21 -2.74 -1.35; O -2.11 2.50 0.37; O 0.99 1.32 2.85; Ga 0.98 2.88 1.50; In -0.81 -2.37 -2.42", "imaginary_wavenumber_cm⁻¹": 65}, "end": {"it_is": "an N₂ molecule", "bonds": ["N–N at 1.101 Å"], "its_anions": [{"atom": "N", "its_metals_(and_how_many_O_each_has)": "none", "Bader_charge_e": -0.07}, {"atom": "N", "its_metals_(and_how_many_O_each_has)": "none", "Bader_charge_e": -0.06}]}, "end_over_the_start_eV": {"r²SCAN": 0.83, "HSE06": 0.85, "DD-PBE0": 0.87, "HISS": 0.92}, "barrier_eV": {"r²SCAN": 1.26, "HSE06": 1.26, "DD-PBE0": 1.27, "HISS": 1.32, "HSE06, relaxed": 1.26}, "barrier's_range_across_methods": {"eV": 0.06, "percent_of_their_mean": 5}, "zero-point_change_eV": 0.0, "rates": {"100 °C": {"prefactor_THz": 2.4, "log10_of_the_rate_per_second": {"r²SCAN": -4.7, "HSE06": -4.6, "DD-PBE0": -4.7, "HISS": -5.4, "HSE06, relaxed": -4.6}, "range_in_decades": 0.8}, "250 °C": {"prefactor_THz": 2.4, "log10_of_the_rate_per_second": {"r²SCAN": 0.2, "HSE06": 0.3, "DD-PBE0": 0.2, "HISS": -0.3, "HSE06, relaxed": 0.3}, "range_in_decades": 0.6}, "400 °C": {"prefactor_THz": 2.4, "log10_of_the_rate_per_second": {"r²SCAN": 2.9, "HSE06": 3.0, "DD-PBE0": 2.9, "HISS": 2.5, "HSE06, relaxed": 3.0}, "range_in_decades": 0.4}}, "notes": ["At the end, relaxing in HSE06 led to another structure, with a move of 0.6 Å, so that has no value."]}]}], "note_on_the_runs": "A run of rough relaxations has up to four, with the time of all and the steps of the longest.", "run_times": ["rough r²SCAN relaxations of a search, in our DFT code, 3 runs (182 atoms): 751 to 1,113 s each on 4 vCPUs (Intel Xeon).", "rough r²SCAN bands, with their saddles and descents, in our DFT code, 10 runs (182 atoms): 498 to 6,097 s each on 4 vCPUs (AMD EPYC, AMD EPYC 9755, Intel Xeon).", "r²SCAN saddle search and single point, in our DFT code (182 atoms): 364 s on 8 vCPUs (AMD EPYC 9755).", "single points in HSE06, DD-PBE0, HISS, with the search for lower states, in our DFT code, 2 runs (182 atoms): 39 to 40 s each on one H100.", "HSE06 saddle search and single point, in our DFT code (182 atoms): 29 s on one H100.", "r²SCAN relaxation and single point, in our DFT code (182 atoms): 447 s on 8 vCPUs (AMD EPYC 9755).", "HSE06 relaxation and single point, in our DFT code (182 atoms): 23 s on one H100.", "the whole cell's rough r²SCAN force constants, by finite differences, in our DFT code, 2 runs (182 atoms): 227 to 228 s each on one H100."]}